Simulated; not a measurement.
{"film": "amorphous In–Mg oxide (In:Mg = 5:1)", "defect": "an oxygen vacancy", "series": "Oxygen vacancies in amorphous In–Mg oxide (In:Mg = 5:1), from site to site", "method": "Plane-wave PAW DFT in our DFT code, at the one k-point (¼, ¼, ¼) and at the film's own fixed lattice. r²SCAN found the structures, with the middle of a smooth cutoff at 330 eV in the searches and then at 540 eV. HSE06, DD-PBE0 and HISS are single points at those structures, at 510 eV. DD-PBE0 has 1/ε∞ = 0.254 of exact exchange, by the film's calculated ε∞, and HISS is a double range-separated hybrid. An even number of electrons was relaxed without spin, and then tested for a lower magnetic state in r²SCAN, but in the hybrids only at saddles with a narrow gap. \"HSE06, relaxed\" is no single point, but has each structure converged again in HSE06. At each charge DFT relaxed starting structures about the site, and for a full shell that stayed there a learned potential proposed more. The lowest form at the site was taken, which needn't be the lowest in the cell. Where hops were searched, it then settled, step by step, into any lower minimum that it reaches with its electrons kept, either over less than 0.2 eV or, if that minimum is no hop away, by a way no higher than its lowest hop. Values are for the settled form unless they say otherwise. A vacancy lies at that O site of the perfect film which is left over when all O are matched to those by the least movement, so it can move while trapped electrons stay on some of the same metals. An ionised one often settles at another site, and its main level then includes that move. Annealing, which wasn't done, would let an ionised one find lower sites and the glass close up further about it, and so raise its levels. Where no other start held two electrons, some moved metals or an O by 1 to 3 Å to make room for them, and how fast such a form arises is unknown. A hop moves an O or H by over 1.5 Å to another site, or changes what an H is bonded to. It keeps any trapped electrons at every minimum and saddle on its way, and in r²SCAN has a barrier back of at least 0.15 eV. Its barrier is r²SCAN's highest saddle over the start, with no zero-point energy or correction for images. Where it has several, those within 0.1 eV of that one were tested too, and some lower ones, as where its prefactor is large. Its rate adds the waiting time over any of them that lengthens the wait by a quarter or more in some method. An untested one may still be the slowest. A rate is along that one way, and counts no time in any minimum but the start. A hop's end may fall further. A single hop may be undone, so these aren't the activation energies of diffusion. Climbing-image nudged elastic bands (NEBs) ran towards the likeliest neighbouring minima. A saddle was sought at each hump, and any that converged was relaxed down both sides, until saddles, or NEBs with no hump, joined the two ends, or a few rounds had run. The lowest hops found are given, with each sort of end in turn. Rates are from harmonic transition-state theory with quantum modes and no thermal expansion, times Skodje and Truhlar's tunnelling factor for a parabolic barrier. A prefactor is one saddle's rate divided by exp(−barrier/kT), so it includes the zero-point energy, which the barrier leaves out. Every method's rate has r²SCAN's prefactor, in which any other mode within 15 cm⁻¹ of zero counts as 15. The modes are the whole cell's, at the lower cutoff. Structures and charges are r²SCAN's. A metal counts as bonded to O and to H within 2.65 and 2.45 Å for In and 2.65 and 2.45 Å for Mg. A bond to O is broken or made if it passes that by 0.15 Å on both sides. Coordinates are in Å from the O, the vacant site, the H or the middle of two H.", "film's_making": "The film is modelled by 6 cubic and periodic cells of 145 atoms, with no surface and no hydrogen of their own. They're fully oxidised (In at +3, Mg at +2), so no cation dopes them, and they have no carriers. A learned potential cooled each from a melt, at 30 K/ps from 1,900 to 700 K, at no pressure. Its cations began mixed at random, and cells so small can't show whether they would separate. 2 more of this film's cells were dropped for beginning to crystallise. r²SCAN relaxed the cells to zero pressure, though a cube keeps a shear stress, mostly of 1 to 2 GPa, and aged them: it put a vacancy (neutral, and +2) or a proton at each O, or a hydride beside each metal atom, relaxed, undid that and relaxed again, and kept forms that were over 0.04 eV lower with no O–O or metal–metal bond. A wider search can still find lower ones. A sputtered or ALD film isn't made so, and its structure may differ.", "known_errors": "A random sample of defects was repeated, across some tens of amorphous oxides of In or Sn with various other cations. At the same structures, 55 r²SCAN barriers differed in VASP by 0.04 eV (root mean square; 5% of their mean). Against the RPA at the same structures, 227 barriers differed by 14% of their mean in r²SCAN, 8% in HSE06, 7% in DD-PBE0 and 18% in HISS (root mean squares). On average r²SCAN's were 7% lower, and HISS's 7% higher. The following tests are of the same methods in amorphous In–Ga–Zn oxides, and not in this film. At 34 sites r²SCAN's search was repeated with twice the effort and another seed. Of their 50 lowest barriers, 37 stayed within 0.05 eV. The rest moved by a median of 24%, and three several-fold, mostly as the defect began in another form. At the full cutoff and with opposite finite differences, 12 hops' r²SCAN prefactors moved by 0.08 of a decade (root mean square; 20%), but the harmonic approximation itself wasn't tested. Converged again in cells eight times as large, in r²SCAN at the lower cutoff, 61 barriers moved by 0.10 eV (root mean square; 12% of their mean), and most where the defect rearranges the film widely. Nine more had saddles whose filled level lay over r²SCAN's conduction edge or within 0.3 eV of it, and at least four of those ionised. Even with their electrons kept at the defect, the nine fell by 25% on average (17% in HSE06 at those structures), and two by over 75%. ", "lab_check": "Nothing that this method gives for defects in this film has been checked against measurements. Against six measured amorphous oxides with Sn or Mg, HSE06's gaps were on average 31% too narrow, and HISS's and DD-PBE0's 12 and 15% off (root mean squares). What follows is of the same method in oxides of In, Ga and Zn alone. We found no measured barrier or rate that is known to be this defect's, so these values are unchecked. Models of films' anneals and transistors' drift that were built on like calculations have missed their tests against measurements.", "cell": {"atoms": "In50 Mg10 O85", "side_Å": 12.34, "film's_density_g/cm³": 6.47}, "site": "cell 4, site 82 (In3Mg), an O that was chosen at random, apart from its cell's others", "charges": [{"charge": "+2", "start": {"vacant_O_site_in_the_perfect_film,_which_isn't_the_chosen_one": {"its_metals_(and_how_many_O_each_has)": "Mg at 2.08 Å (5 O), In at 2.15 Å (5 O), In at 2.26 Å (6 O), In at 2.28 Å (5 O)", "Bader_charge_e": -1.38, "electron's_potential_energy_over_the_mean_at_O_eV": 0.14}}, "search": "26 relaxations at neighbouring places, 46 NEBs and 50 saddles", "hops": [{"hop": "the vacancy moves", "saddles_on_the_way": 3, "film's_change": {"furthest_move": "O by 2.91 Å", "move_over_0.5_Å": "5 O, 2 In and 2 Mg", "bonds_broken": "4 In–O and 1 Mg–O", "bonds_made": "3 In–O and 1 Mg–O"}, "saddle": {"its_unstable_mode_moves_most": "O", "moving_O's_metals": "Mg at 1.96 Å (4 O), In at 2.06 Å (5 O), In at 2.37 Å (5 O)", "atoms_within_3.5_Å_of_the_moving_O_xyz": "O 0.00 0.00 0.00; Mg -0.16 1.55 1.19; In -1.90 -0.80 0.02; In 1.39 -1.91 -0.23; In -0.27 1.84 -1.98; O -0.46 -2.51 -0.95; O 0.46 2.78 -0.18; O -1.53 0.93 2.41; O -0.33 0.17 -3.26; O 2.59 -0.97 -1.77; O 1.41 1.87 2.31; In 2.48 0.01 2.25; In -0.74 -1.77 -2.82; O 1.75 1.69 -2.44", "imaginary_wavenumber_cm⁻¹": 95}, "end": {"metals_about_the_emptied_site": "In3Mg"}, "end_over_the_start_eV": {"r²SCAN": 0.31, "HSE06": 0.2, "DD-PBE0": 0.21, "HISS": 0.13, "HSE06, relaxed": 0.19}, "barrier_eV": {"r²SCAN": 0.52, "HSE06": 0.43, "DD-PBE0": 0.44, "HISS": 0.43, "HSE06, relaxed": 0.43}, "barrier's_range_across_methods": {"eV": 0.09, "percent_of_their_mean": 20}, "zero-point_change_eV": 0.04, "rates": {"100 °C": {"prefactor_THz": 0.44, "log10_of_the_rate_per_second": {"r²SCAN": 4.7, "HSE06": 5.8, "DD-PBE0": 5.7, "HISS": 5.8, "HSE06, relaxed": 5.9}, "range_in_decades": 1.2}, "250 °C": {"prefactor_THz": 0.53, "log10_of_the_rate_per_second": {"r²SCAN": 6.8, "HSE06": 7.5, "DD-PBE0": 7.5, "HISS": 7.6, "HSE06, relaxed": 7.6}, "range_in_decades": 0.9}, "400 °C": {"prefactor_THz": 0.58, "log10_of_the_rate_per_second": {"r²SCAN": 7.9, "HSE06": 8.5, "DD-PBE0": 8.5, "HISS": 8.5, "HSE06, relaxed": 8.6}, "range_in_decades": 0.7}}}, {"hop": "the vacancy moves", "saddles_on_the_way": 2, "at_the_highest": "a rearrangement on the way", "film's_change": {"furthest_move": "O by 1.70 Å", "move_over_0.5_Å": "3 O and 1 In", "bonds_broken": "3 In–O and 1 Mg–O", "bonds_made": "2 In–O and 1 Mg–O"}, "saddle": {"its_unstable_mode_moves_most": "O", "moving_O's_metals": "Mg at 1.93 Å (4 O), In at 2.08 Å (6 O), In at 2.20 Å (6 O)", "atoms_within_3.5_Å_of_the_moving_O_xyz": "O 0.00 0.00 0.00; Mg 1.81 -0.68 -0.03; In -1.66 1.05 0.68; In -0.56 -0.37 -2.10; O 1.59 -0.97 -1.95; In 0.93 2.36 -1.04; O -2.36 0.79 -1.45; In -1.83 -2.21 0.66; O -0.59 2.90 0.21; O -1.39 -2.26 -1.52; O -0.12 1.72 -2.68; O 2.27 -1.82 1.51; O -0.82 1.75 2.65; O -3.03 -0.64 1.18; O 3.44 0.36 0.49", "imaginary_wavenumber_cm⁻¹": 127}, "end": {"metals_about_the_emptied_site": "In3Mg"}, "end_over_the_start_eV": {"r²SCAN": 0.46, "HSE06": 0.37, "DD-PBE0": 0.37, "HISS": 0.32, "HSE06, relaxed": 0.36}, "barrier_eV": {"r²SCAN": 0.71, "HSE06": 0.68, "DD-PBE0": 0.68, "HISS": 0.71, "HSE06, relaxed": 0.66}, "barrier's_range_across_methods": {"eV": 0.05, "percent_of_their_mean": 7}, "zero-point_change_eV": 0.0, "rates": {"100 °C": {"prefactor_THz": 8.9, "log10_of_the_rate_per_second": {"r²SCAN": 3.4, "HSE06": 3.8, "DD-PBE0": 3.7, "HISS": 3.4, "HSE06, relaxed": 4.1}, "range_in_decades": 0.7}, "250 °C": {"prefactor_THz": 9.8, "log10_of_the_rate_per_second": {"r²SCAN": 6.2, "HSE06": 6.4, "DD-PBE0": 6.4, "HISS": 6.2, "HSE06, relaxed": 6.7}, "range_in_decades": 0.5}, "400 °C": {"prefactor_THz": 10.0, "log10_of_the_rate_per_second": {"r²SCAN": 7.7, "HSE06": 7.9, "DD-PBE0": 7.9, "HISS": 7.7, "HSE06, relaxed": 8.1}, "range_in_decades": 0.4}}}, {"hop": "the vacancy moves", "saddles_on_the_way": 1, "film's_change": {"furthest_move": "O by 2.46 Å", "move_over_0.5_Å": "5 O, 2 Mg and 2 In", "bonds_broken": "7 In–O and 1 Mg–O", "bonds_made": "3 In–O and 2 Mg–O"}, "saddle": {"its_unstable_mode_moves_most": "O", "moving_O's_metals": "Mg at 1.92 Å (4 O), In at 2.03 Å (5 O), In at 2.16 Å (5 O)", "atoms_within_3.5_Å_of_the_moving_O_xyz": "O 0.00 0.00 0.00; Mg -1.14 1.33 -0.80; In 1.95 -0.47 0.30; In -1.25 -0.47 1.70; O -2.54 0.34 0.26; O 0.80 -1.26 2.20; O 0.02 2.57 -1.74; O 2.78 0.84 -1.14; In 0.48 -2.75 -1.58; O -1.07 -1.76 -2.51; O 2.25 -2.36 -0.51; In -2.88 -0.74 -1.79", "imaginary_wavenumber_cm⁻¹": 63}, "end": {"metals_about_the_emptied_site": "In3Mg"}, "end_over_the_start_eV": {"r²SCAN": 0.92, "HSE06": 0.86, "DD-PBE0": 0.87, "HISS": 0.88, "HSE06, relaxed": 0.85}, "barrier_eV": {"r²SCAN": 1.08, "HSE06": 1.11, "DD-PBE0": 1.11, "HISS": 1.16, "HSE06, relaxed": 1.11}, "barrier's_range_across_methods": {"eV": 0.08, "percent_of_their_mean": 7}, "zero-point_change_eV": 0.01, "rates": {"100 °C": {"prefactor_THz": 0.51, "log10_of_the_rate_per_second": {"r²SCAN": -3.0, "HSE06": -3.2, "DD-PBE0": -3.3, "HISS": -4.0, "HSE06, relaxed": -3.3}, "range_in_decades": 1.0}, "250 °C": {"prefactor_THz": 0.55, "log10_of_the_rate_per_second": {"r²SCAN": 1.3, "HSE06": 1.1, "DD-PBE0": 1.0, "HISS": 0.5, "HSE06, relaxed": 1.0}, "range_in_decades": 0.7}, "400 °C": {"prefactor_THz": 0.57, "log10_of_the_rate_per_second": {"r²SCAN": 3.6, "HSE06": 3.5, "DD-PBE0": 3.4, "HISS": 3.1, "HSE06, relaxed": 3.4}, "range_in_decades": 0.6}}}]}, {"charge": "0", "start": {"vacant_O_site_in_the_perfect_film": {"its_metals_(and_how_many_O_each_has)": "Mg at 2.04 Å (5 O), In at 2.10 Å (6 O), In at 2.19 Å (6 O), In at 2.25 Å (6 O)", "Bader_charge_e": -1.36, "electron's_potential_energy_over_the_mean_at_O_eV": 0.07}, "trapped_electrons": {"of_the_highest_filled_level": "In with 5 O has 17% (and gains 0.58 e), In with 5 O has 8% (and gains 0.25 e), In with 5 O has 5% (and gains 0.16 e)", "closest_of_those_metals": "In–In at 3.06 Å, against 3.12 in the perfect film"}}, "search": "12 relaxations at neighbouring places, 12 NEBs and 14 saddles", "ionising": "It can give electrons to the conduction band. In r²SCAN the lowest such way found has its top 0.11 eV over the start. That is only an upper bound, and has no rate, since the band lies well over its true edge at this k-point. That way is lower than any hop that was found at this charge, so in r²SCAN it would probably ionise first.", "hops": [{"hop": "the vacancy moves", "saddles_on_the_way": 1, "film's_change": {"furthest_move": "O by 3.30 Å", "move_over_0.5_Å": "1 O", "bonds_broken": "4 In–O", "bonds_made": "2 In–O and 1 Mg–O"}, "saddle": {"its_unstable_mode_moves_most": "O", "moving_O's_metals": "In at 2.08 Å (5 O), In at 2.15 Å (6 O), In at 2.31 Å (4 O)", "atoms_within_3.5_Å_of_the_moving_O_xyz": "O 0.00 0.00 0.00; In -1.49 0.09 -1.45; In 0.11 -0.57 2.08; In 0.70 2.19 0.13; O 1.99 1.11 -1.27; O -1.05 -2.43 1.11; Mg 2.30 -0.87 -1.52; O 2.29 -0.47 1.82; O -1.97 0.18 2.42; O -0.79 1.93 -2.38; In -2.04 2.06 1.33; O -2.69 -1.55 -0.82; O -2.87 1.36 -0.56", "imaginary_wavenumber_cm⁻¹": 138}, "end": {"trapped_electrons": {"of_the_highest_filled_level": "In with 3 O has 26% (and gains 0.80 e), In with 5 O has 10% (and gains 0.27 e)", "closest_of_those_metals": "In–In at 2.89 Å, against 3.35 in the perfect film"}, "metals_about_the_emptied_site": "In4"}, "end_over_the_start_eV": {"r²SCAN": -0.82, "HSE06": -0.97, "DD-PBE0": -0.99, "HISS": -1.2, "HSE06, relaxed": -0.96}, "barrier_eV": {"r²SCAN": 1.21, "HSE06": 1.21, "DD-PBE0": 1.23, "HISS": 1.28, "HSE06, relaxed": 1.23}, "barrier's_range_across_methods": {"eV": 0.07, "percent_of_their_mean": 6}, "zero-point_change_eV": 0.0, "rates": {"100 °C": {"prefactor_THz": 3.7, "log10_of_the_rate_per_second": {"DD-PBE0": -4.0, "HISS": -4.7}, "range_in_decades": 0.7}, "250 °C": {"prefactor_THz": 3.9, "log10_of_the_rate_per_second": {"DD-PBE0": 0.7, "HISS": 0.3}, "range_in_decades": 0.5}, "400 °C": {"prefactor_THz": 4.0, "log10_of_the_rate_per_second": {"DD-PBE0": 3.4, "HISS": 3.0}, "range_in_decades": 0.4}}, "notes": ["At the saddle, in r²SCAN, HSE06 and relaxed HSE06, the highest filled level lies over the conduction edge or within 0.3 eV of it, so in a larger cell the band may take its electrons."]}], "notes": ["The search went on past any minimum in which its electrons stayed on the same two metals, or in the same lone pair of a Sn, Sb or Ge, and counted that as its own site.", "At the start, in r²SCAN and HSE06, the highest filled level lies over the conduction edge or within 0.3 eV of it, so in a larger cell the band may take its electrons."]}], "note_on_the_runs": "A run of rough relaxations has up to four, with the time of all and the steps of the longest.", "run_times": ["rough r²SCAN relaxations of a search, in our DFT code, 13 runs (144 atoms): 232 to 1,244 s each on 4 vCPUs (AMD EPYC, Intel Xeon).", "rough r²SCAN bands, with their saddles and descents, in our DFT code, 58 runs (144 atoms): 180 to 5,490 s each on 4 vCPUs (AMD EPYC, Intel Xeon).", "r²SCAN saddle search and single point, in our DFT code, 5 runs (144 atoms): 215 to 914 s each on 8 vCPUs (AMD EPYC, Intel Xeon).", "single points in HSE06, DD-PBE0, HISS, with the search for lower states, in our DFT code, 8 runs (144 atoms): 39 to 96 s each on one H100.", "HSE06 saddle search and single point, in our DFT code, 4 runs (144 atoms): 26 to 30 s each on one H100.", "r²SCAN relaxation and single point, in our DFT code, 4 runs (144 atoms): 109 to 373 s each on 8 vCPUs (AMD EPYC, Intel Xeon).", "HSE06 relaxation and single point, in our DFT code, 4 runs (144 atoms): 21 to 27 s each on one H100.", "the whole cell's rough r²SCAN force constants, by finite differences, in our DFT code, 6 runs (144 atoms): 127 to 145 s each on one H100."]}